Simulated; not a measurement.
{"property": "ideal shear strength", "host": "Ni3Sn4", "host_structure": "Ni3Sn4-type", "load": "shear on (0 1 0) along [0 0 1]", "series": ["Ideal strengths of Ni3Sn4-type Ni3Sn4", "The ideal strength of Ni3Sn4-type crystals in shear on (0 1 0) along [0 0 1]"], "definition": "The crystal's (0 1 0) planes, whose normal is z, are sheared evenly towards [0 0 1], which is x, with its atoms and the other five stresses relaxed. The ideal strength is the first peak of the true stress against the engineering strain, along a path that keeps the cell's periodicity and the symmetry that the load leaves. It is an upper bound for a crystal with no defects, and real ones usually fail far below it.", "method": "r²SCAN, PBEsol and RPBE each relaxed the crystal and followed its own path, in VASP 6.6.1 (a patched build), in a cell of 7 atoms with 768 k-points and Methfessel–Paxton smearing of 0.2 eV. All values are from plane waves to 600 eV and the PAW datasets Ni_sv_GW and Sn_d_GW. Stresses were corrected for the basis's Pulay stress. An optimiser of ours relaxed whatever the load's symmetry leaves free, until what was left should change the stress by about 1% or 0.02 GPa, though a point, even the peak, can be some 6% high where the crystal is about to give way. The highest point was then nudged, within that symmetry, and relaxed again more tightly. A fall of under 2% or 0.12 GPa isn't counted as a peak. The peak is the highest calculated point, so its strain can be off by half a step, and its stress can be about 2% low. The runs had no spin, and at the highest stress a start from parallel moments found no lower state. r²SCAN's path was tested near its highest stress, and further back if it was unstable there. The test took the phonons by finite displacements (Phonopy), at the 2 wavevectors of a supercell of 14 atoms with 152 k-points, and long waves in every direction from the elastic constants under that stress. It misses instabilities at other wavevectors, and any that has healed by that strain. Wavevectors are in the conventional cell's reciprocal vectors. There is no spin–orbit coupling, zero-point motion or temperature.", "known_errors": "On the cases calculated so far, the main method missed its check against published measurements, most of them taken from abstracts or at second hand: a crystal's lowest limit in shear differed from the stress at an indenter's first pop-in by 38% (1.9 GPa) at the median of 22 crystals, and was the higher in 12, and the order was right in 83% of the pairs whose measurements differ by over 30%. In a sample of cases, a finer k-mesh with less smearing moved most peaks by under 1%, but several metals' by up to 7%. Where a curve pauses, the mesh can also decide whether that pause counts as the first peak, and so change the value severalfold. Single points in a second code, our DFT code, on the same structures gave most peak stresses within 2%, and all over 1 GPa within 6%. A metal's first slope is less certain than its peak. ", "peak_stress_GPa": {"r2SCAN": 8.28, "PBEsol": 8.32, "RPBE": 6.53}, "agreement": "The methods span 1.79 GPa, or 23% of their mean size.", "strain_at_the_peak_percent": {"r2SCAN": 21.0, "PBEsol": 21.0, "RPBE": 21.0}, "how_the_path_ends": {"r2SCAN, PBEsol and RPBE": "The stress passes through a smooth peak."}, "earlier_instability": "In r²SCAN no tested phonon or long wave is clearly unstable at a strain of 21.0%, where the stress is 100% of its highest.", "peak_stress_over_modulus_under_this_load_r2SCAN": 0.138, "unstrained_crystal": {"space_group": "C2/m (12)", "conventional_cell_to_which_the_indices_refer": {"r2SCAN": {"a_ang": 12.177, "b_ang": 4.063, "c_ang": 5.204, "beta": 105.11}, "PBEsol": {"a_ang": 12.111, "b_ang": 4.037, "c_ang": 5.188, "beta": 105.26}, "RPBE": {"a_ang": 12.414, "b_ang": 4.141, "c_ang": 5.32, "beta": 105.04}}, "modulus_under_this_load_from_the_elastic_constants_r2SCAN_GPa": 60, "the_same_from_a_parabola_through_the_path's_first_three_points_r2SCAN_GPa": 61, "structure_r2SCAN": {"cell_ang": [[-1.587, 5.878, -2.032], [-1.587, 5.878, 2.032], [5.204, 0.0, 0.0]], "atoms_ang": ["Ni 0.000 0.000 0.000", "Ni 1.067 2.531 0.000", "Ni 0.963 9.225 0.000", "Sn 2.216 5.025 0.000", "Sn -0.186 6.731 0.000", "Sn 3.681 2.025 0.000", "Sn -1.651 9.731 0.000"]}}, "path_r2SCAN": {"columns": ["strain_percent", "stress_GPa", "energy_meV_per_atom", "volume_change_percent", "strain_along_z_percent", "the_Ni–Sn_bond_that_stretches_most_ang"], "rows": ["0.0 | 0.0 | 0.0 | 0.0 | 0.0 | 2.675", "1.4 | 0.84 | 0.7 | 0.0 | 0.0 | 2.686", "3.5 | 2.07 | 4.1 | 0.1 | 0.1 | 2.706", "7.0 | 4.0 | 15.9 | 0.2 | 0.5 | 2.746", "10.5 | 5.73 | 34.9 | 0.5 | 0.9 | 2.794", "14.0 | 7.09 | 60.1 | 1.0 | 1.4 | 2.849", "17.5 | 7.91 | 89.9 | 1.6 | 1.9 | 2.916", "21.0 | 8.28 | 121.8 | 2.5 | 2.5 | 3.037", "22.8 | 8.15 | 137.4 | 3.0 | 2.9 | 3.137", "24.5 | 7.66 | 151.5 | 3.5 | 3.3 | 3.268"]}, "tests_of_stability_r2SCAN": {"columns": ["strain_percent", "lowest_phonon", "stiffness_of_the_softest_long_wave_GPa"], "rows": ["21.0 | 1.27 THz at q = (0.5, 0.5, -0.5) | 1.4"]}, "path_PBEsol_strain_percent_and_stress_GPa": "0.0 0.0; 1.4 0.82; 3.5 2.04; 7.0 3.95; 10.5 5.66; 14.0 7.03; 17.5 7.9; 21.0 8.32; 22.8 8.23; 24.5 7.94", "path_RPBE_strain_percent_and_stress_GPa": "0.0 0.0; 1.4 0.69; 3.5 1.68; 7.0 3.26; 10.5 4.62; 14.0 5.67; 17.5 6.31; 21.0 6.53; 22.8 6.43; 24.5 6.14", "at_the_highest_stress_r2SCAN": {"space_group": "P-1 (2)", "stresses_xx_yy_zz_yz_xz_xy_GPa_tension_positive": [-0.01, 0.0, -0.01, 0.0, 8.28, 0.0], "bonds_in_the_cell_with_their_lengths_unstrained_and_here_ang": ["2 Ni–Sn: 2.67 to 3.04", "1 Ni–Ni: 2.64 to 2.89", "2 Ni–Sn: 2.61 to 2.76", "2 Ni–Sn: 2.75 to 2.85", "1 Sn–Sn: 2.95 to 3.01", "2 Ni–Sn: 2.53 to 2.55", "2 Ni–Sn: 2.66 to 2.68", "4 more sets", "2 Ni–Sn: 2.64 to 2.59", "2 Ni–Sn: 2.66 to 2.57", "1 Ni–Ni: 2.64 to 2.55"], "structure": {"cell_ang": [[-1.995, 6.077, -2.083], [-1.141, 5.91, 2.083], [5.1, 0.0, 0.0]], "atoms_ang": ["Ni 0.000 0.000 0.000", "Ni 1.096 2.471 0.004", "Ni 0.868 9.516 -0.004", "Sn 2.190 5.101 0.130", "Sn -0.226 6.885 -0.130", "Sn 3.640 2.085 -0.025", "Sn -1.675 9.902 0.025"]}}, "run_times": ["r²SCAN relaxation of the crystal, in VASP (7 atoms): 3,149 s on 32 vCPUs (Intel Xeon).", "r²SCAN relaxations along the path, in VASP, 9 runs (7 atoms): 1,525 to 3,197 s each on 32 vCPUs (AMD EPYC).", "r²SCAN single point at the peak, and a trial of moments, in VASP (7 atoms): 2,635 s on 32 vCPUs (AMD EPYC).", "r²SCAN phonons and stiffness of the unstrained crystal, in VASP (21 atoms): 20,526 s on 32 vCPUs (Intel Xeon).", "r²SCAN phonons and stiffness of the strained crystal, in VASP (14 atoms): 30,738 s on 32 vCPUs (AMD EPYC).", "PBEsol relaxation of the crystal, in VASP (7 atoms): 519 s on 32 vCPUs (AMD EPYC).", "PBEsol relaxations along the path, in VASP, 5 runs (7 atoms): 588 to 1,631 s each on 32 vCPUs (AMD EPYC, Intel Xeon).", "RPBE relaxation of the crystal, in VASP (7 atoms): 741 s on 32 vCPUs (AMD EPYC).", "RPBE relaxations along the path, in VASP, 5 runs (7 atoms): 1,284 to 1,602 s each on 32 vCPUs (AMD EPYC, Intel Xeon)."]}